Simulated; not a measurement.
{"property": "nucleation of a metal on a surface: a small cluster, flat against heaped", "metal": "Ir", "atoms": 3, "substrate": "monolayer MoSe₂", "series": ["Ir clusters on monolayer MoSe₂, by the number of atoms", "Clusters of 3 atoms on monolayer MoSe₂, by the metal", "Clusters of 3 Ir atoms, by the substrate"], "slab": "It's one free-standing layer. Its cell has 48 atoms.", "method": "Plane-wave PAW DFT, with a dipole correction, a 2×2 k-mesh and 0.03 eV of Gaussian smearing, from which the energies are extrapolated to none. r²SCAN+rVV10 (cutoff 570 eV) chose the structures. PBEsol (420 eV) and rev-vdW-DF2 (420 eV) relaxed those again wherever they give a value, with no wider search. Each of these has its own lattice constant. In the DFT code each final energy had a search for lower electronic states with collinear spins, which doesn't try every magnetic order. There is no spin–orbit, zero-point or thermal term, and no vibrations were calculated. The free atom is in each method's lowest state, which needn't be the real atom's.", "search": "The learned potentials PET-MAD-S v1.6.0 and PET-OMat-S v1.0.0 (with D3) and a third one relaxed 390 random, grown and altered starts, and any that split or came within 4.3 Å of its periodic image was dropped. r²SCAN+rVV10 at 450 eV on a 1×1 k-mesh shifted off Γ began to relax 18 of their low structures, and went on with 8, of which 3 had the full settings. A potential also chose some of the relaxations' steps, but every structure here ends on DFT's own forces (at most 0.06 eV/Å, or 0.08 in the other relaxed methods).", "definitions": "A cluster is heaped if an atom sits on top of others, or stands over 1.2 Å above one and clearly further from the slab, so an upright one counts. Any other is called flat, and can be tilted, puckered or even three-dimensional. Either may be a saddle. One under which a bond of the slab has parted counts apart, as reacted. Reactions, alloying and defects weren't searched for. But for their difference, the energies are of the lower of flat and heaped, and a positive binding is a gain.", "known_errors": "This method missed our own marks against measurements. In r²SCAN+rVV10, dimers' binding on metals had a median error of 47% (0.09 eV; always guessing the measured median gives 34%), too strong in 6 of 14, with the right sign in 10 of 11 changes over 0.1 eV. Lone atoms' binding, nearly all on metals, had a median error of 26% (0.53 eV; always guessing the measured median gives 15%), too strong in 21 of 26, with the right sign in 48 of 62 changes over 0.1 eV. Whether the flat cluster of six is the lower gave the observed wetting in 50 of 59 pairs, and wrongly said 'wets' in 9 and 'does not wet' in 0, while guessing that metals alone are wetted gets 50. No nitride, silica or passivated face was among these. A search of twice the effort from another seed, on 25 random pairs of this sort, ended over 0.1 eV lower for 8 of 129 structures and as much higher for 1 (by at most 1.2 eV, or 11% of that one's binding against free atoms). It found 6 forms that the first hadn't, and missed 3. With a denser mesh (and a metal one layer thicker) or a wider sheet, the binding per atom of 12 clusters of four against free atoms moved by at most 0.09 eV (2%). Heaped less flat moved by at most 0.11 eV (10% of its mean size), but for one case whose new search missed the lowest heap, by 2.0 eV.", "doubts": ["Some of these results are doubtful; see the notes after them."], "note": "Its flat form's atoms differ in height by 0.9 Å, so that form isn't a level layer.", "energies_eV": {"heaped less flat, for the whole cluster (positive if flat is lower)": {"r²SCAN+rVV10": -0.69, "PBEsol": -0.71, "rev-vdW-DF2": -0.6}, "binding per atom, against lone adatoms": {"r²SCAN+rVV10": 1.08, "PBEsol": 1.04, "rev-vdW-DF2": 1.08}, "binding of the last atom, against a lone adatom": {"r²SCAN+rVV10": 2.34, "PBEsol": 2.53, "rev-vdW-DF2": 2.44}, "energy per atom over the bulk metal": {"r²SCAN+rVV10": 3.61, "PBEsol": 3.58, "rev-vdW-DF2": 3.47}, "binding per atom, against free atoms": {"r²SCAN+rVV10": 3.97, "PBEsol": 4.8, "rev-vdW-DF2": 4.24}}, "agreement_on_the_sign": {"heaped less flat, for the whole cluster (positive if flat is lower)": "all 3 methods agree", "binding per atom, against lone adatoms": "all 3 methods agree"}, "structures_in_r²SCAN+rVV10": {"surface_cell_ang": [[13.22, 0.0], [6.61, 11.44]], "flat": {"shape": "planar", "raised_atoms": 0, "distances_between_neighbours_ang": [2.39, 2.51, 2.63], "each_atom's_nearest_in_the_slab_ang": ["Se 2.40", "Se 2.34", "Se 2.32, Se 2.35, Se 2.49"], "heights_over_the_clean_slab's_highest_atom_but_H_ang": [2.12, 2.15, 1.2], "largest_move_of_a_slab_atom_but_H_ang": 0.25, "bader_charge_e": -0.12, "atoms'_Hirshfeld_moments_muB": [0.6, 0.3, 0.0], "moment_of_the_cell_muB": 1.0, "highest_filled_and_lowest_empty_level_on_the_mesh_from_the_vacuum_eV": [-4.78, -4.21], "binding_within_the_cluster_lifted_off_and_frozen_eV": 7.55, "binding_of_that_frozen_cluster_to_the_slab_eV": 3.67, "distance_to_its_periodic_image_ang": 11.0, "atoms_from_its_middle_ang": ["Ir 0.82 -1.07 0.29", "Ir 0.55 1.30 0.33", "Ir -1.36 -0.23 -0.62"], "nearest_slab_atoms_ang": ["Se 0.11 0.97 -1.95", "Se -1.74 -2.27 -1.73", "Se 1.59 -2.03 -1.76", "Se -3.34 0.81 -1.71", "Mo -1.66 -0.17 -3.44"]}, "heaped": {"shape": "planar", "raised_atoms": 1, "distances_between_neighbours_ang": [2.41, 2.41, 2.72], "each_atom's_nearest_in_the_slab_ang": ["Se 2.33, Se 2.43, Se 2.50", "Se 2.33, Se 2.43, Se 2.50", "Se 3.69"], "heights_over_the_clean_slab's_highest_atom_but_H_ang": [1.33, 1.33, 3.31], "largest_move_of_a_slab_atom_but_H_ang": 0.26, "bader_charge_e": -0.12, "atoms'_Hirshfeld_moments_muB": [0.5, 0.5, 1.5], "moment_of_the_cell_muB": 3.0, "highest_filled_and_lowest_empty_level_on_the_mesh_from_the_vacuum_eV": [-4.7, -4.22], "binding_within_the_cluster_lifted_off_and_frozen_eV": 7.61, "binding_of_that_frozen_cluster_to_the_slab_eV": 4.3, "distance_to_its_periodic_image_ang": 10.5, "atoms_from_its_middle_ang": ["Ir 0.70 1.17 -0.66", "Ir -0.66 -1.19 -0.66", "Ir -0.05 0.03 1.32"], "nearest_slab_atoms_ang": ["Se 1.00 -0.58 -2.17", "Se -2.59 -0.44 -1.92", "Se -0.91 2.46 -1.92", "Se 2.53 2.39 -1.85", "Se -0.81 -3.39 -1.85", "Mo 0.83 1.46 -3.61", "Mo -0.85 -1.45 -3.61"]}}, "lone_adatom": {"binding_against_the_free_atom_eV": {"r²SCAN+rVV10": 2.89, "PBEsol": 3.75, "rev-vdW-DF2": 3.15}, "in_r²SCAN+rVV10": {"each_atom's_nearest_in_the_slab_ang": ["Se 2.33, Se 2.34, Se 2.34"], "heights_over_the_clean_slab's_highest_atom_but_H_ang": [1.14], "largest_move_of_a_slab_atom_but_H_ang": 0.23, "bader_charge_e": -0.07, "atoms'_Hirshfeld_moments_muB": [0.6], "moment_of_the_cell_muB": 1.0, "highest_filled_and_lowest_empty_level_on_the_mesh_from_the_vacuum_eV": [-4.99, -4.67]}}, "free_atom's_unpaired_electrons": {"r²SCAN+rVV10": 3.0, "PBEsol": 3.0, "rev-vdW-DF2": 3.0, "HSE06+D3(BJ)": 3.0}, "bulk_metal_cohesive_energy_eV": {"r²SCAN+rVV10": 7.58, "PBEsol": 8.38, "rev-vdW-DF2": 7.71}, "clean_slab_in_r²SCAN+rVV10": {"band_edges_from_the_vacuum_on_a_3x3_mesh_through_Gamma_eV": [-5.58, -4.01]}, "other_runs": "Those of the lone adatom, the clean slab and the other references are in this pair's record of two atoms, and each smaller cluster's in its own.", "notes_on_the_results": {"doubts": ["With 1 and 2 Ir a reacted structure lies lower in r²SCAN+rVV10, so the intact ones that the energies use are only metastable.", "The program questioned the state or energy of the heaped cluster of 2 in r²SCAN+rVV10 (unconfirmed_state)."]}, "run_times": ["relaxations with a learned potential, and not DFT, 4 runs (51 atoms): 1 to 10 s each on one shared H100.", "search for a cluster's structures on the learned potential PET-MAD-S v1.6.0 (51 atoms): 173 s on 8 vCPUs (Intel Xeon).", "search for a cluster's structures on the learned potential PET-OMat-S v1.0.0 (51 atoms): 361 s on 8 vCPUs (AMD EPYC).", "r²SCAN+rVV10 points of a first look at a cluster, in the DFT code, 13 runs (51 atoms): 141 to 626 s each on 8 vCPUs (AMD EPYC, Intel Xeon).", "r²SCAN+rVV10 points of a first look at a cluster (first steps chosen on PET-MAD-S v1.6.0, corrected to them), in the DFT code, 3 runs (51 atoms): 213 to 371 s each on 8 vCPUs (AMD EPYC).", "r²SCAN+rVV10 points of a first look at a cluster (first steps chosen on PET-OMat-S v1.0.0, corrected to them), in the DFT code, 2 runs (51 atoms): 277 to 613 s each on 8 vCPUs (AMD EPYC, Intel Xeon).", "r²SCAN+rVV10 points that relax a cluster, in the DFT code, 4 runs (51 atoms): 102 to 248 s each on 8 vCPUs (AMD EPYC, Intel Xeon).", "r²SCAN+rVV10 points that relax a cluster (first steps chosen on PET-MAD-S v1.6.0, corrected to them), in the DFT code, 2 runs (51 atoms): 199 to 605 s each on 8 vCPUs (Intel Xeon).", "r²SCAN+rVV10 points that relax a cluster (first steps chosen on PET-OMat-S v1.0.0, corrected to them), in the DFT code, 2 runs (51 atoms): 379 to 574 s each on 8 vCPUs (AMD EPYC).", "r²SCAN+rVV10 points that relax a cluster, with the search for lower states, in the DFT code, 2 runs (51 atoms): 1,101 to 1,246 s each on 16 vCPUs (AMD EPYC, Intel Xeon).", "r²SCAN+rVV10 points that relax a cluster, with the search for lower states (first steps chosen on PET-MAD-S v1.6.0, corrected to them), in the DFT code (51 atoms): 1,156 s on 16 vCPUs (Intel Xeon).", "PBEsol points that relax a cluster, with the search for lower states, in the DFT code, 2 runs (51 atoms): 385 to 423 s each on 16 vCPUs (Intel Xeon).", "rev-vdW-DF2 points that relax a cluster, with the search for lower states, in the DFT code, 2 runs (51 atoms): 177 to 392 s each on 16 vCPUs (AMD EPYC).", "r²SCAN+rVV10 single points of a cluster lifted off its slab, with the search for lower states, in the DFT code, 2 runs (3 atoms): 463 to 676 s each on 8 vCPUs (AMD EPYC, AMD EPYC 9755)."]}